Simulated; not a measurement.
{"series": "Paramagnetic vanadium on a cation's site, where that cation's formal charge and the defect's charge add to +6, with S = 1/2", "what_changes": "the host or the site, and with them perhaps the atom that holds the spin", "about": "These values are gathered from the members' own records, and the series may have further members that aren't given here. A pair of members is compared in the methods that have both. The methods disagree on it if two put it in opposite orders, each by more than any stated margin, and it's otherwise too close to tell if one is within that margin. Signs are counted likewise. A percentage is null where the mean size is within the margin. Agreement between methods doesn't show that they're right.", "quantities": [{"quantity": "the isotropic hyperfine coupling of ⁵¹V, in MHz", "methods_and_checks": ["These are calculated by DFT in VASP, in HSE06, a dielectric-dependent PBE0, r²SCAN and PBEsol, all at HSE06's static structure, with no spin–orbit coupling. Even in the hybrids, a small isotropic part can be off by tens of per cent or more for that reason, as each record's tests on radicals show. Each cell has one k-point. For the same spin density a coupling goes as 1/S. Against measured couplings, HSE06's median error in size was 7% for nuclei other than transition-metal guests' own, which passed our check, and 39% for those, which missed it: d³ and d⁵ ions were too small, and the d⁷ and d⁸ ions of Co, Ni and Cu too large."], "members": [{"member": "V_Hf(+2) in monoclinic HfO₂", "note": "perhaps not the lowest state", "HSE06": -3.81, "DD-PBE0": -3.31, "r²SCAN": -3.12, "PBEsol": -0.47}, {"member": "V_La(+3) in hexagonal La₂O₃", "HSE06": -3.66, "DD-PBE0": -3.54, "r²SCAN": -2.8, "PBEsol": -0.47}, {"member": "V_Ti(+2) in anatase TiO₂", "note": "perhaps not the lowest state", "HSE06": -15.6, "DD-PBE0": -14.5, "r²SCAN": -16.2, "PBEsol": -13.4}, {"member": "V_Y(+3) in bixbyite Y₂O₃", "note": "on site 2 of Y's 2 kinds (6 O at a mean 2.28 Å in the crystal)", "r²SCAN": -4.77, "PBEsol": -2.78}, {"member": "V_Zr(+2) in monoclinic ZrO₂", "note": "a small coupling of Zr is rough; perhaps not the lowest state", "HSE06": -3.95, "DD-PBE0": -3.35, "r²SCAN": -3.43, "PBEsol": -0.85}], "agreement": {"margin": 1.0, "all methods": {"on_each_member's_sign": {"agree": 2, "disagree": 0, "too_close_to_tell": 3}, "on_each_pair's_order": {"agree": 7, "disagree": 0, "too_close_to_tell": 3}}, "PBEsol against r²SCAN": {"on_each_member's_sign": {"agree": 2, "disagree": 0, "too_close_to_tell": 3}, "on_each_pair's_order": {"agree": 7, "disagree": 0, "too_close_to_tell": 3}, "mean_difference": 2.47, "mean_absolute_difference_as_percent_of_the_mean_size": 40.7, "mean_absolute_difference_in_changes_between_members_as_percent_of_their_mean_size": 6.8}, "HSE06 against r²SCAN": {"on_each_member's_sign": {"agree": 4, "disagree": 0}, "on_each_pair's_order": {"agree": 3, "disagree": 0, "too_close_to_tell": 3}, "mean_difference": -0.368, "mean_absolute_difference_as_percent_of_the_mean_size": 10.5, "mean_absolute_difference_in_changes_between_members_as_percent_of_their_mean_size": 11.2}, "DD-PBE0 against r²SCAN": {"on_each_member's_sign": {"agree": 4, "disagree": 0}, "on_each_pair's_order": {"agree": 3, "disagree": 0, "too_close_to_tell": 3}, "mean_difference": 0.212, "mean_absolute_difference_as_percent_of_the_mean_size": 10.6, "mean_absolute_difference_in_changes_between_members_as_percent_of_their_mean_size": 18.7}}}, {"quantity": "the net spin in the space that is nearer to the guest than to any other atom, in electrons", "methods_and_checks": ["These are calculated by DFT in VASP, in HSE06, a dielectric-dependent PBE0, r²SCAN and PBEsol, all at HSE06's static structure, with no spin–orbit coupling. Even in the hybrids, a small isotropic part can be off by tens of per cent or more for that reason, as each record's tests on radicals show. Each cell has one k-point. For the same spin density a coupling goes as 1/S. Against measured couplings, HSE06's median error in size was 7% for nuclei other than transition-metal guests' own, which passed our check, and 39% for those, which missed it: d³ and d⁵ ions were too small, and the d⁷ and d⁸ ions of Co, Ni and Cu too large."], "members": [{"member": "V_Hf(+2) in monoclinic HfO₂", "note": "perhaps not the lowest state", "HSE06": -0.02, "DD-PBE0": -0.019, "r²SCAN": -0.015, "PBEsol": -0.009}, {"member": "V_La(+3) in hexagonal La₂O₃", "HSE06": -0.003, "DD-PBE0": -0.003, "r²SCAN": -0.002, "PBEsol": 0.0}, {"member": "V_Ti(+2) in anatase TiO₂", "note": "perhaps not the lowest state", "HSE06": -0.031, "DD-PBE0": -0.029, "r²SCAN": -0.028, "PBEsol": -0.024}, {"member": "V_Y(+3) in bixbyite Y₂O₃", "note": "on site 2 of Y's 2 kinds (6 O at a mean 2.28 Å in the crystal)", "HSE06": -0.018, "DD-PBE0": -0.018, "r²SCAN": -0.016, "PBEsol": -0.013}, {"member": "V_Zr(+2) in monoclinic ZrO₂", "note": "a small coupling of Zr is rough; perhaps not the lowest state", "HSE06": -0.02, "DD-PBE0": -0.018, "r²SCAN": -0.015, "PBEsol": -0.009}], "agreement": {"margin": 0.02, "all methods": {"on_each_member's_sign": {"agree": 1, "disagree": 0, "too_close_to_tell": 4}, "on_each_pair's_order": {"agree": 1, "disagree": 0, "too_close_to_tell": 9}}, "DD-PBE0 against HSE06": {"on_each_member's_sign": {"agree": 1, "disagree": 0, "too_close_to_tell": 4}, "on_each_pair's_order": {"agree": 1, "disagree": 0, "too_close_to_tell": 9}, "mean_difference": 0.001, "mean_absolute_difference_as_percent_of_the_mean_size": null, "mean_absolute_difference_in_changes_between_members_as_percent_of_their_mean_size": null}, "r²SCAN against HSE06": {"on_each_member's_sign": {"agree": 1, "disagree": 0, "too_close_to_tell": 4}, "on_each_pair's_order": {"agree": 1, "disagree": 0, "too_close_to_tell": 9}, "mean_difference": 0.0032, "mean_absolute_difference_as_percent_of_the_mean_size": null, "mean_absolute_difference_in_changes_between_members_as_percent_of_their_mean_size": null}, "PBEsol against HSE06": {"on_each_member's_sign": {"agree": 1, "disagree": 0, "too_close_to_tell": 4}, "on_each_pair's_order": {"agree": 1, "disagree": 0, "too_close_to_tell": 9}, "mean_difference": 0.0074, "mean_absolute_difference_as_percent_of_the_mean_size": null, "mean_absolute_difference_in_changes_between_members_as_percent_of_their_mean_size": null}}}]}